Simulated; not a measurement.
{"formula": "Cu3TaTeSe3", "space_group": "R3m", "property": "infrared spectrum", "method": {"name": "r²SCAN, from the harmonic vibrations at Γ and the Born charges", "program": "dft", "known_error": "In our tests of r²SCAN on 200 measured infrared and Raman lines of 41 crystals, half of the frequencies were within 1.6% and nine in ten within 7%, soft ones worst, but no intensity was compared with a measurement."}, "notes": ["By symmetry, the optical modes are 5A1 + 7E, seen in both Raman and infrared spectra; and 2A2, seen in neither.", "Only a few kinds of bond are examined in naming a mode's motion, so it may also stretch others.", "The lines are at their harmonic, transverse frequencies. Stability away from Γ wasn't calculated. Intensities are areas, averaged over directions and for a mole of the formula as it's written. A relative one has the largest as 100, and is null where symmetry forbids the line. Brackets give the direction of the field that is absorbed. Only the main shares of the kinetic energy are given.", "The values leave out spin–orbit coupling.", "The remaining notes are on the crystal's structure and ground state.", "r²SCAN puts Cu's and Ag's filled d levels too high, so such a compound's gap is typically 0.6 to 1.1 eV too narrow, and can close."], "values": {"infrared_active_lines": 12, "strongest_line_cm-1": 278, "its_intensity_km_per_mol": 119, "total_intensity_km_per_mol": 177, "highest_polar_longitudinal_frequency_cm-1": 282, "lines": [{"frequency_cm-1": 71, "symmetry": "E (⊥ c)", "relative_intensity": 0, "raman_active": true, "kinetic_energy": "Cu 49%, Te 27%, Se 23%"}, {"frequency_cm-1": 75, "symmetry": "A2", "relative_intensity": null, "raman_active": false, "kinetic_energy": "Cu 63%, Se 37%"}, {"frequency_cm-1": 112, "symmetry": "E (⊥ c)", "relative_intensity": 2, "raman_active": true, "kinetic_energy": "Ta 40%, Se 29%, Cu 20%"}, {"frequency_cm-1": 116, "symmetry": "A1 (∥ c)", "relative_intensity": 0, "raman_active": true, "kinetic_energy": "Se 29%, Te 26%, Ta 22%"}, {"frequency_cm-1": 134, "symmetry": "A1 (∥ c)", "relative_intensity": 0, "raman_active": true, "kinetic_energy": "Cu 86%"}, {"frequency_cm-1": 136, "symmetry": "E (⊥ c)", "relative_intensity": 2, "raman_active": true, "kinetic_energy": "Cu 86%"}, {"frequency_cm-1": 154, "symmetry": "E (⊥ c)", "relative_intensity": 0, "raman_active": true, "kinetic_energy": "Te 39%, Se 30%, Cu 30%"}, {"frequency_cm-1": 166, "symmetry": "A2", "relative_intensity": null, "raman_active": false, "kinetic_energy": "Se 63%, Cu 37%", "motion": "stretches Cu–Se"}, {"frequency_cm-1": 171, "symmetry": "E (⊥ c)", "relative_intensity": 0, "raman_active": true, "kinetic_energy": "Se 68%, Cu 30%", "motion": "stretches Cu–Se"}, {"frequency_cm-1": 178, "symmetry": "E (⊥ c)", "relative_intensity": 7, "raman_active": true, "kinetic_energy": "Cu 53%, Se 46%", "motion": "stretches Cu–Se"}, {"frequency_cm-1": 186, "symmetry": "A1 (∥ c)", "relative_intensity": 2, "raman_active": true, "kinetic_energy": "Cu 55%, Se 45%", "motion": "stretches Cu–Se"}, {"frequency_cm-1": 216, "symmetry": "A1 (∥ c)", "relative_intensity": 5, "raman_active": true, "kinetic_energy": "Te 49%, Se 26%, Ta 18%"}, {"frequency_cm-1": 261, "symmetry": "A1 (∥ c)", "relative_intensity": 28, "raman_active": true, "kinetic_energy": "Se 68%, Ta 23%", "motion": "stretches Ta–Se"}, {"frequency_cm-1": 278, "symmetry": "E (⊥ c)", "relative_intensity": 100, "raman_active": true, "kinetic_energy": "Se 60%, Ta 34%", "motion": "stretches Ta–Se"}]}, "structure": {"cell": {"a": 8.197, "c": 9.766}, "sites": [["Cu", "9b", 0.1654, 0.8346, 0], ["Ta", "3a", 0, 0, 0.1674], ["Te", "3a", 0, 0, 0.4388], ["Se", "9b", 0.1716, 0.8284, 0.7498]], "relaxed_in": "r²SCAN", "starting_structure": "a guess, made by putting other elements into another crystal's structure, and relaxing or resizing it with learned potentials"}, "ground_state": {"method": "r²SCAN", "program": "dft", "energy_above_hull_meV_per_atom": 0, "magnetic_order": "none"}, "notes_on_the_results": {"notes": ["The Born charges, as means over directions and each element's atoms, are 0.31 for Cu, 1.62 for Ta, −0.36 for Te and −0.72 for Se. A line's dipole needn't follow from the mean Born charges, since their principal values run from −1.25 to 0.08 for Te and from −1.68 to −0.21 for Se."]}, "run_times": {"this_property": ["r²SCAN DFPT Γ-point phonons, permittivity and Born charges with their ground state (8 atoms, 108 k-points, further k-points of its own for the field's response): 37 s on 16 vCPUs (AMD EPYC)."]}}